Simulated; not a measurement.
{"formula": "MoSAt", "space_group": "F-43m", "property": "band gap", "method": {"name": "HSE06, without phonons or spin–orbit coupling, but for the values that name the coupling", "program": "dft", "known_error": "We have no test on such crystals, and in our tests on other compounds of early transition metals HSE06 was usually wider than the measured gap, mostly an edge of absorption, by 0.4 to 1.0 eV."}, "notes": ["The change that spin–orbit coupling makes to the gap is from HSE06 made self-consistent with it.", "The remaining notes are on the crystal's structure and ground state.", "Nearly all the compounds of At from which the hull is built are copies of like elements' compounds, so a missing competing phase is likelier than usual.", "Spin–orbit coupling, left out unless a result names it, is strong in At. In our r²SCAN tests it raised four astatides' formation energies by 0.2 eV per At atom, lowered KAtF₄'s by as much, and narrowed the astatides' gaps by up to 0.9 eV.", "The ground state's two gaps alone don't show whether spin–orbit coupling has inverted the bands."], "values": {"band_gap_eV": 1.23, "gap_type": "indirect", "valence_top_at": "Γ", "conduction_bottom_at": "X", "least_direct_gap_eV": 1.66, "least_direct_gap_at": "X", "band_gap_with_spin_orbit_eV": 0.77, "least_direct_gap_with_spin_orbit_eV": 1.59}, "structure": {"cell": {"a": 10.597}, "sites": [["Mo", "16e", 0.0923, 0.0923, 0.0923], ["S", "16e", 0.8747, 0.8747, 0.8747], ["At", "16e", 0.3753, 0.3753, 0.3753]], "relaxed_in": "r²SCAN+rVV10", "starting_structure": "a guess, made by putting other elements into another crystal's structure, with its cell estimated from like compounds, by learned potentials and a fit to DFT's volumes"}, "ground_state": {"method": "r²SCAN+rVV10", "program": "dft", "energy_above_hull_meV_per_atom": 0, "band_gap_eV": 0.71, "band_gap_with_spin_orbit_eV": 0.36, "magnetic_order": "none"}, "run_times": {"this_property": ["HSE06 single point (12 atoms, 4×4×4 k-mesh): 72 s on 16 vCPUs (Intel Xeon).", "HSE06+SOC single point with band energies (12 atoms, 4×4×4 k-mesh, bands at 1 k-point): 8.3 min on 32 vCPUs (Intel Xeon).", "Together these used 4.8 vCPU-hours."]}}